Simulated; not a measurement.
{"material": "Pnma CoB(001) on Pca2₁ ZrO₂(100)", "family": "metals on semiconductors and insulators", "design": {"substrate": "ZrO2 Pca2_1", "film": "CoB", "fit": 1}, "method": "One abrupt interface between two stoichiometric slabs in vacuum, at 0 K, with the film strained to the substrate. Indices are on the axes of each space group's standard setting. Each crystal was relaxed beforehand in r²SCAN+rVV10 in VASP. The learned potential PET-MAD ranked its faces and endings, and with D3 chose the arrangement, and but for magnetic metals and some other magnets set the film's thinning and inner displacements and each slab's far face, which DFT holds as they are. r²SCAN+rVV10 in our DFT code (PAW, 480 eV, dipole correction) relaxed up to 6 Å on each side of the interface, and the same atoms of each slab alone, for up to three pairs of endings. The values are those of the pair with the highest work of separation less the cost of its two cuts, which is the potential's less what the bare slabs gain in DFT. Band edges are those of the unstrained bulk crystals in HSE06, plus any spin–orbit shift from r²SCAN in VASP, lined up by the atoms' potentials in each slab's middle, and followed to the interface along any field there.", "check_against_measurements": {"summary": "The barriers were compared with published measurements on 249 pairs, whatever face was measured and with a pair's two barriers related by its measured gap, and were 0.45 eV off for electrons and 0.53 for holes (root mean square), with the largest misses on wide gaps. Their differences between two substrates under one metal beat predicting none, though for electrons only narrowly without the gaps of over 5 eV, but those between two metals on one substrate didn't: they were 0.44 eV off against 0.38, though 70% of those measured at 0.2 eV or more had the right sign. The works were compared with those of 62 pairs, mostly from liquid drops on ceramics or glass and then raised by 28% (the median by which the solid metals' calculated surface energies exceed their liquids' measured surface tensions), and were 0.76 J/m² too high on average, most of all on nitrides, SiC and diamond, and their differences were worse than predicting none (1.04 against 0.54 J/m²). The dipole is unchecked. Where two metals' barriers were calculated to differ by 0.65 eV or more, the measured difference was typically a third of that, so a ranking of metals is the calculation's, and may not hold in real contacts. The 25 electron barriers that were calculated at 0.6 eV or less, with 1.5 eV or more for holes, were 0.5 eV too low on average. About a fifth of the library was added after this comparison: most of its magnets, ordered alloys and semimetals, every crystal of over 24 atoms, and those with Pr, Nd or a noble gas. Eleven electron barriers with those metals, seven of them Cr's, were then 0.77 eV off, or 0.43 without Cr on BN, which was 2.2 eV too low. Three more were stopped unfinished.", "properties": {"electron barrier": {"bar": "missed, with an error in a change of substrate of 0.63 eV, against a bar of 0.40 and 1.31 for predicting no change", "least_change_taken_as_resolved": "0.65 eV"}, "hole barrier": {"bar": "missed, with an error in a change of substrate of 0.80 eV, against a bar of 0.40 and 1.71 for predicting no change", "least_change_taken_as_resolved": "0.8 eV"}}, "failed": {"a barrier's change between two metals on one substrate": "an error of 0.44 eV, against a bar of 0.40 and 0.38 for predicting no change", "work of separation": "an error in a change of 1.04 J/m², against a bar of 0.45 and 0.54 for predicting no change"}}, "known_limit": "Against measurements of liquid metals on crystals with a gap, this method's works of separation did worse than predicting no change. They are those of ideal, clean faces, and can be many times the measured ones, above all on diamond, SiC and nitrides.", "warnings": ["Nothing tests how far the two crystals would react in time, or whether this interface could be grown. Other faces, endings or oxygen contents can give very different values."], "caution": "Some of these results are doubtful; see the notes after them.", "substrate": {"formula": "ZrO2", "space_group": "Pca2_1", "lattice_lengths_A": [5.272, 5.064, 5.085], "face": "(100)", "cells_in_the_ending": 1, "outer_planes_before_relaxing": "O, O at 0.5 Å, Zr at 1.1 Å, Zr at 1.4 Å (the cut goes through a plane of O₂, and leaves it partly filled, with O)", "on_the_relaxed_bare_face": "each element's outermost atom lies at a depth of 0.0 Å for O and 0.9 Å for Zr", "hse06_gap_eV": 5.5, "r2scan_rvv10_gap_without_spin_orbit_coupling_eV": 4.39, "spin_orbit_coupling_included": true, "bare_ionisation_energy_eV": 8.54, "bare_electron_affinity_eV": 3.04}, "film": {"formula": "CoB", "space_group": "Pnma", "lattice_lengths_A": [5.106, 3.041, 3.88], "face": "(001)", "cells_in_the_ending": 1, "outer_planes_before_relaxing": "CoB, CoB at 1.0 Å, CoB at 1.9 Å, CoB at 2.9 Å", "on_the_relaxed_bare_face": "each element's outermost atom lies at a depth of 0.0 Å for Co and 0.1 Å for B", "note": "The lattice lengths are the unstrained crystal's, and the bare levels the strained film's.", "bare_work_function_eV": 4.91}, "fit": "5 cells of CoB(001) on 3 of ZrO₂(100), with [100] along [001], in 77.3 Å² and 246 atoms; the film is strained by −0.1% and −0.4% in the plane and +0.4% along its normal", "values": {"electron_barrier_eV": 1.7, "hole_barrier_eV": 3.8, "work_of_separation_J_per_m2": 1.75, "shortest_distance_across_A": 1.39, "interface_dipole_eV": 0.17}, "standard_errors": {}, "definitions": {"electron_barrier_eV": "The substrate's conduction edge less the Fermi level.", "hole_barrier_eV": "The Fermi level less the substrate's valence edge.", "work_of_separation_J_per_m2": "The energy to part the interface into two relaxed slabs, with the film still strained.", "shortest_distance_across_A": "The shortest distance between an atom of the substrate and one of the film.", "interface_dipole_eV": "How far joining raises the film's levels against the substrate's, from where a common vacuum level puts them."}, "search": ["the learned potential PET-MAD, with D3's dispersion, relaxed 32 placings of 2 pairs of endings, and has a work of separation of 1.72 J/m² for this one", "ZrO₂ ends, before relaxing and in one cell of its face, in O, O at 0.5 Å, Zr at 1.1 Å, Zr at 1.4 Å (the cut goes through a plane of O₂, and leaves it partly filled, with O)", "CoB ends, before relaxing and in one cell of its face, in CoB, CoB at 1.0 Å, CoB at 1.9 Å, CoB at 2.9 Å"], "other_endings": ["in the same DFT with CoB ending in another arrangement of the same planes, which ranks 0.37 J/m² behind: electron barrier 1.43 eV, hole barrier 4.07 eV, dipole +0.81 eV and work of separation 1.49 J/m², with a bare work function of 5.28 eV for CoB and B–O nearest across (its joined cell's furthest atom, of O, moved 0.82 Å)"], "bonding": "shortest distance across 1.39 Å (B–O, the film's atom first); contacts within 1.17 times their covalent radii and 0.7 Å of both atoms' shortest: B–O 3.9 per nm² at 1.39–1.43 Å, Co–O 5.2 per nm² at 1.87–2.11 Å, Co–Zr 7.8 per nm² at 2.71–3.38 Å, B–Zr 1.3 per nm² at 2.75 Å", "structure": {"cell_A": [[0.0, 5.085, 0.0], [-15.192, 0.0, 0.0], [0.0, 0.0, 43.2]], "symbols": "O O Zr Zr O O O O Zr Zr O O O O Zr Zr O O O O Zr Zr O O O O Zr Zr O O O O Zr Zr O O O O Zr Zr O O O O Zr Zr O O O O Zr Zr O O O O Zr Zr O O O O Zr Zr O O O O Zr Zr O O O O Zr Zr O O O O Zr Zr O O O O Zr Zr O O O O Zr Zr O O O O Zr Zr O O O O Zr Zr O O O O Zr Zr O O O O Zr Zr O O O O Zr Zr O O B Co Co B B Co Co B B Co Co B B Co Co B B Co Co B B Co Co B B Co Co B B Co Co B B Co Co B B Co Co B B Co Co B B Co Co B B Co Co B B Co Co B B Co Co B B Co Co B B Co Co B B Co Co B B Co Co B B Co Co B B Co Co B B Co Co B B Co Co B B Co Co B B Co Co B B Co Co B B Co Co B B Co Co B B Co Co B B Co Co B", "substrate_atoms": 126, "positions_from_the_learned_potential_A": [[-5.04, 3.84, 6.72], [-7.62, 1.14, 6.9], [-8.91, 2.55, 7.66], [-6.3, 5.04, 7.82], [-7.39, 3.48, 8.52], [-10.03, 1.27, 8.78], [-10.02, 3.8, 9.31], [-7.36, 0.86, 9.64], [-6.28, 2.54, 10.26], [-8.94, 5.06, 10.55], [-7.92, 3.31, 11.14], [-5.24, 1.26, 11.56], [-5.25, 3.8, 11.88], [-7.95, 0.71, 12.36], [-8.95, 2.55, 12.89], [-6.24, 0.01, 13.22], [-7.24, 3.25, 13.75], [-9.93, 1.27, 14.28], [-9.93, 3.81, 14.46], [-7.24, 0.71, 14.99], [-6.24, 2.55, 15.53], [-8.95, 0.01, 15.85], [-7.95, 3.25, 16.39], [-5.26, 1.27, 16.92], [-5.26, 3.81, 17.1], [-7.95, 0.71, 17.63], [-8.95, 2.55, 18.16], [-6.24, 0.01, 18.49], [-7.24, 3.25, 19.02], [-9.96, 1.28, 19.55], [-9.93, 3.83, 19.76], [-7.27, 0.77, 20.24], [-6.26, 2.53, 20.81], [-8.95, 0.03, 21.08], [-7.89, 3.39, 21.66], [-5.16, 1.31, 22.14], [-5.31, 3.85, 22.6], [-7.75, 0.96, 22.81], [-8.93, 2.5, 23.32], [-6.33, 5.08, 23.91], [-7.99, 3.93, 24.35], [-9.99, 1.22, 24.66], [-15.17, 3.84, 6.72], [-2.56, 1.14, 6.9], [-3.85, 2.55, 7.66], [-1.23, 5.04, 7.82], [-2.32, 3.48, 8.52], [-4.97, 1.27, 8.78], [-4.95, 3.8, 9.31], [-2.3, 0.86, 9.64], [-1.21, 2.54, 10.26], [-3.87, 5.06, 10.55], [-2.86, 3.31, 11.14], [-0.18, 1.26, 11.56], [-0.18, 3.8, 11.88], [-2.89, 0.71, 12.36], [-3.88, 2.55, 12.89], [-1.18, 0.01, 13.22], [-2.17, 3.25, 13.75], [-4.87, 1.27, 14.28], [-4.87, 3.81, 14.46], [-2.17, 0.71, 14.99], [-1.18, 2.55, 15.53], [-3.88, 0.01, 15.85], [-2.89, 3.25, 16.39], [-0.19, 1.27, 16.92], [-0.19, 3.81, 17.1], [-2.89, 0.71, 17.63], [-3.88, 2.55, 18.16], [-1.18, 0.01, 18.49], [-2.17, 3.25, 19.02], [-4.88, 1.27, 19.54], [-4.89, 3.82, 19.82], [-2.2, 0.76, 20.24], [-1.23, 2.52, 20.84], [-3.88, 0.04, 21.11], [-2.86, 3.39, 21.7], [-0.05, 1.36, 22.15], [-0.13, 3.9, 22.59], [-2.64, 0.96, 22.78], [-3.87, 2.54, 23.43], [-1.22, 0.06, 23.8], [-2.47, 3.68, 24.3], [-4.53, 0.87, 24.57], [-10.1, 3.84, 6.72], [-12.68, 1.14, 6.9], [-13.98, 2.55, 7.66], [-11.36, 5.04, 7.82], [-12.45, 3.48, 8.52], [-15.1, 1.27, 8.78], [-15.08, 3.8, 9.31], [-12.43, 0.86, 9.64], [-11.34, 2.54, 10.26], [-14.0, 5.06, 10.55], [-12.99, 3.31, 11.14], [-10.31, 1.26, 11.56], [-10.31, 3.8, 11.88], [-13.02, 0.71, 12.36], [-14.01, 2.55, 12.89], [-11.31, 0.01, 13.22], [-12.3, 3.25, 13.75], [-15.0, 1.27, 14.28], [-15.0, 3.81, 14.46], [-12.3, 0.71, 14.99], [-11.31, 2.55, 15.53], [-14.01, 0.01, 15.85], [-13.02, 3.25, 16.39], [-10.32, 1.27, 16.92], [-10.32, 3.81, 17.1], [-13.02, 0.71, 17.63], [-14.01, 2.55, 18.16], [-11.31, 0.01, 18.49], [-12.3, 3.25, 19.02], [-15.01, 1.26, 19.55], [-15.03, 3.8, 19.83], [-12.33, 0.74, 20.33], [-11.32, 2.57, 20.78], [-14.04, 0.01, 21.12], [-12.97, 3.31, 21.71], [-10.31, 1.28, 22.14], [-10.27, 3.87, 22.38], [-13.06, 0.69, 23.09], [-13.9, 2.55, 23.48], [-11.35, 5.06, 23.73], [-12.03, 3.2, 24.12], [-0.5, 1.9, 24.66], [-14.72, 1.23, 36.47], [-1.05, 4.96, 36.48], [-1.04, 2.27, 35.72], [-14.72, 3.73, 35.71], [-1.05, 4.06, 34.71], [-14.72, 0.46, 34.62], [-14.72, 3.02, 33.71], [-1.05, 1.57, 33.71], [-14.72, 1.22, 32.74], [-1.05, 4.84, 32.74], [-1.05, 2.29, 31.79], [-14.72, 3.77, 31.79], [-1.05, 4.1, 30.81], [-14.72, 0.49, 30.8], [-14.74, 3.01, 29.85], [-1.05, 1.56, 29.84], [-14.74, 1.21, 28.88], [-1.07, 4.83, 28.89], [-1.08, 2.32, 27.89], [-14.74, 3.77, 27.9], [-1.07, 4.1, 26.89], [-14.8, 0.45, 26.94], [-14.63, 2.89, 26.06], [-1.08, 1.63, 25.95], [-2.56, 1.23, 36.47], [-4.09, 4.96, 36.48], [-4.08, 2.27, 35.72], [-2.56, 3.73, 35.71], [-4.08, 4.06, 34.71], [-2.57, 0.46, 34.62], [-2.56, 3.02, 33.71], [-4.08, 1.57, 33.71], [-2.56, 1.22, 32.74], [-4.08, 4.84, 32.74], [-4.08, 2.29, 31.79], [-2.56, 3.77, 31.79], [-4.08, 4.1, 30.81], [-2.56, 0.49, 30.8], [-2.56, 3.02, 29.85], [-4.07, 1.57, 29.85], [-2.56, 1.22, 28.86], [-4.06, 4.86, 28.89], [-4.08, 2.3, 27.97], [-2.58, 3.79, 27.88], [-4.12, 4.21, 26.93], [-2.49, 0.51, 26.85], [-2.82, 3.01, 26.03], [-4.11, 1.3, 25.85], [-5.6, 1.23, 36.47], [-7.12, 4.96, 36.48], [-7.12, 2.27, 35.72], [-5.6, 3.73, 35.71], [-7.12, 4.06, 34.71], [-5.6, 0.46, 34.62], [-5.6, 3.02, 33.71], [-7.12, 1.57, 33.71], [-5.6, 1.22, 32.74], [-7.12, 4.84, 32.74], [-7.12, 2.29, 31.79], [-5.6, 3.77, 31.79], [-7.12, 4.1, 30.81], [-5.6, 0.49, 30.8], [-5.58, 3.02, 29.87], [-7.12, 1.57, 29.87], [-5.6, 1.22, 28.9], [-7.11, 4.83, 28.95], [-7.11, 2.34, 28.0], [-5.57, 3.78, 27.96], [-7.05, 4.15, 27.01], [-5.67, 0.5, 26.98], [-5.59, 2.98, 26.12], [-7.08, 1.6, 26.12], [-8.64, 1.23, 36.47], [-10.16, 4.96, 36.48], [-10.16, 2.27, 35.72], [-8.64, 3.73, 35.71], [-10.16, 4.06, 34.71], [-8.64, 0.46, 34.62], [-8.64, 3.02, 33.71], [-10.16, 1.57, 33.71], [-8.64, 1.22, 32.74], [-10.16, 4.84, 32.74], [-10.16, 2.29, 31.79], [-8.64, 3.77, 31.79], [-10.16, 4.1, 30.81], [-8.64, 0.49, 30.8], [-8.69, 3.02, 29.84], [-10.16, 1.56, 29.81], [-8.63, 1.22, 28.88], [-10.17, 4.85, 28.85], [-10.15, 2.31, 27.77], [-8.65, 3.77, 27.89], [-10.13, 4.21, 26.82], [-8.49, 0.5, 27.02], [-8.33, 3.1, 26.0], [-10.09, 1.07, 26.05], [-11.68, 1.23, 36.47], [-13.2, 4.96, 36.48], [-13.2, 2.27, 35.72], [-11.68, 3.73, 35.71], [-13.2, 4.06, 34.71], [-11.68, 0.46, 34.62], [-11.68, 3.02, 33.71], [-13.2, 1.57, 33.71], [-11.68, 1.22, 32.74], [-13.2, 4.84, 32.74], [-13.2, 2.29, 31.79], [-11.68, 3.77, 31.79], [-13.2, 4.1, 30.81], [-11.68, 0.49, 30.8], [-11.64, 3.02, 29.83], [-13.2, 1.56, 29.85], [-11.68, 1.21, 28.86], [-13.21, 4.83, 28.89], [-13.2, 2.3, 27.98], [-11.67, 3.75, 27.84], [-13.26, 4.16, 26.92], [-11.73, 0.46, 26.92], [-12.01, 2.98, 25.99], [-13.24, 1.44, 26.16]], "relaxed_positions_A": [[-5.04, 3.84, 6.72], [-7.62, 1.14, 6.9], [-8.91, 2.55, 7.66], [-6.3, 5.04, 7.82], [-7.39, 3.48, 8.52], [-10.03, 1.27, 8.78], [-10.02, 3.8, 9.31], [-7.36, 0.86, 9.64], [-6.28, 2.54, 10.26], [-8.94, 5.06, 10.55], [-7.92, 3.31, 11.14], [-5.24, 1.26, 11.56], [-5.25, 3.8, 11.88], [-7.95, 0.71, 12.36], [-8.95, 2.55, 12.89], [-6.24, 0.01, 13.22], [-7.24, 3.25, 13.75], [-9.93, 1.27, 14.28], [-9.93, 3.81, 14.46], [-7.24, 0.71, 14.99], [-6.24, 2.55, 15.53], [-8.95, 0.01, 15.85], [-7.95, 3.25, 16.39], [-5.26, 1.27, 16.92], [-5.26, 3.81, 17.1], [-7.95, 0.71, 17.63], [-8.95, 2.55, 18.16], [-6.24, 0.01, 18.49], [-7.24, 3.25, 19.02], [-9.95, 1.27, 19.53], [-9.93, 3.82, 19.74], [-7.25, 0.75, 20.23], [-6.25, 2.54, 20.82], [-8.9, -0.01, 21.1], [-7.91, 3.32, 21.65], [-5.1, 1.4, 22.07], [-5.33, 3.92, 22.61], [-7.69, 0.9, 22.82], [-8.89, 2.42, 23.34], [-6.36, 4.99, 24.1], [-8.18, 3.99, 24.32], [-10.03, 1.19, 24.66], [-15.17, 3.84, 6.72], [-2.56, 1.14, 6.9], [-3.85, 2.55, 7.66], [-1.23, 5.04, 7.82], [-2.32, 3.48, 8.52], [-4.97, 1.27, 8.78], [-4.95, 3.8, 9.31], [-2.3, 0.86, 9.64], [-1.21, 2.54, 10.26], [-3.87, 5.06, 10.55], [-2.86, 3.31, 11.14], [-0.18, 1.26, 11.56], [-0.18, 3.8, 11.88], [-2.89, 0.71, 12.36], [-3.88, 2.55, 12.89], [-1.18, 0.01, 13.22], [-2.17, 3.25, 13.75], [-4.87, 1.27, 14.28], [-4.87, 3.81, 14.46], [-2.17, 0.71, 14.99], [-1.18, 2.55, 15.53], [-3.88, 0.01, 15.85], [-2.89, 3.25, 16.39], [-0.19, 1.27, 16.92], [-0.19, 3.81, 17.1], [-2.89, 0.71, 17.63], [-3.88, 2.55, 18.16], [-1.18, 0.01, 18.49], [-2.17, 3.25, 19.02], [-4.88, 1.27, 19.5], [-4.89, 3.83, 19.81], [-2.21, 0.77, 20.21], [-1.24, 2.51, 20.86], [-3.88, 0.06, 21.12], [-2.85, 3.44, 21.7], [-0.05, 1.32, 22.12], [-0.12, 3.87, 22.58], [-2.64, 1.01, 22.74], [-3.93, 2.57, 23.44], [-1.27, 0.04, 23.75], [-2.42, 3.61, 24.28], [-4.49, 0.83, 24.54], [-10.1, 3.84, 6.72], [-12.68, 1.14, 6.9], [-13.98, 2.55, 7.66], [-11.36, 5.04, 7.82], [-12.45, 3.48, 8.52], [-15.1, 1.27, 8.78], [-15.08, 3.8, 9.31], [-12.43, 0.86, 9.64], [-11.34, 2.54, 10.26], [-14.0, 5.06, 10.55], [-12.99, 3.31, 11.14], [-10.31, 1.26, 11.56], [-10.31, 3.8, 11.88], [-13.02, 0.71, 12.36], [-14.01, 2.55, 12.89], [-11.31, 0.01, 13.22], [-12.3, 3.25, 13.75], [-15.0, 1.27, 14.28], [-15.0, 3.81, 14.46], [-12.3, 0.71, 14.99], [-11.31, 2.55, 15.53], [-14.01, 0.01, 15.85], [-13.02, 3.25, 16.39], [-10.32, 1.27, 16.92], [-10.32, 3.81, 17.1], [-13.02, 0.71, 17.63], [-14.01, 2.55, 18.16], [-11.31, 0.01, 18.49], [-12.3, 3.25, 19.02], [-15.0, 1.25, 19.52], [-15.04, 3.8, 19.82], [-12.31, 0.72, 20.3], [-11.29, 2.55, 20.8], [-14.02, -0.01, 21.12], [-12.96, 3.29, 21.7], [-10.27, 1.23, 22.12], [-10.28, 3.8, 22.37], [-13.03, 0.69, 23.06], [-13.93, 2.53, 23.48], [-11.33, 5.0, 23.69], [-12.1, 3.22, 24.16], [-0.48, 1.79, 24.67], [-14.69, 1.23, 36.51], [-1.02, 4.96, 36.53], [-1.01, 2.26, 35.76], [-14.69, 3.72, 35.75], [-1.01, 4.06, 34.75], [-14.69, 0.45, 34.66], [-14.69, 3.02, 33.76], [-1.01, 1.56, 33.76], [-14.69, 1.22, 32.79], [-1.01, 4.83, 32.78], [-1.01, 2.28, 31.84], [-14.69, 3.76, 31.83], [-1.01, 4.09, 30.85], [-14.69, 0.48, 30.84], [-14.7, 3.02, 29.89], [-1.02, 1.55, 29.86], [-14.71, 1.21, 28.91], [-1.04, 4.82, 28.9], [-1.05, 2.33, 27.89], [-14.7, 3.77, 27.92], [-1.03, 4.09, 26.89], [-14.77, 0.47, 26.99], [-14.57, 2.9, 26.09], [-1.03, 1.57, 25.97], [-2.53, 1.23, 36.51], [-4.06, 4.96, 36.53], [-4.05, 2.26, 35.76], [-2.53, 3.72, 35.75], [-4.05, 4.06, 34.75], [-2.53, 0.45, 34.66], [-2.53, 3.02, 33.76], [-4.05, 1.56, 33.76], [-2.53, 1.22, 32.79], [-4.05, 4.83, 32.78], [-4.05, 2.28, 31.84], [-2.53, 3.76, 31.83], [-4.05, 4.09, 30.85], [-2.53, 0.48, 30.84], [-2.53, 3.02, 29.89], [-4.04, 1.56, 29.88], [-2.53, 1.22, 28.89], [-4.03, 4.84, 28.89], [-4.05, 2.3, 27.99], [-2.55, 3.79, 27.91], [-4.08, 4.22, 26.93], [-2.49, 0.51, 26.87], [-2.79, 2.99, 26.05], [-4.11, 1.26, 25.84], [-5.57, 1.23, 36.51], [-7.09, 4.96, 36.53], [-7.09, 2.26, 35.76], [-5.57, 3.72, 35.75], [-7.09, 4.06, 34.75], [-5.57, 0.45, 34.66], [-5.57, 3.02, 33.76], [-7.09, 1.56, 33.76], [-5.57, 1.22, 32.79], [-7.09, 4.83, 32.78], [-7.09, 2.28, 31.84], [-5.57, 3.76, 31.83], [-7.09, 4.09, 30.85], [-5.57, 0.48, 30.84], [-5.56, 3.03, 29.91], [-7.1, 1.56, 29.89], [-5.57, 1.23, 28.94], [-7.08, 4.82, 28.96], [-7.09, 2.35, 28.0], [-5.54, 3.8, 27.98], [-7.0, 4.17, 27.0], [-5.64, 0.53, 26.99], [-5.55, 2.98, 26.1], [-7.07, 1.61, 26.13], [-8.61, 1.23, 36.51], [-10.13, 4.96, 36.53], [-10.13, 2.26, 35.76], [-8.61, 3.72, 35.75], [-10.13, 4.06, 34.75], [-8.61, 0.45, 34.66], [-8.61, 3.02, 33.76], [-10.13, 1.56, 33.76], [-8.61, 1.22, 32.79], [-10.13, 4.83, 32.78], [-10.13, 2.28, 31.84], [-8.61, 3.76, 31.83], [-10.13, 4.09, 30.85], [-8.61, 0.48, 30.84], [-8.64, 3.02, 29.89], [-10.13, 1.55, 29.85], [-8.61, 1.22, 28.91], [-10.13, 4.82, 28.88], [-10.14, 2.3, 27.82], [-8.61, 3.79, 27.93], [-10.1, 4.16, 26.85], [-8.5, 0.52, 27.03], [-8.3, 3.15, 26.01], [-10.07, 1.06, 26.04], [-11.65, 1.23, 36.51], [-13.17, 4.96, 36.53], [-13.17, 2.26, 35.76], [-11.65, 3.72, 35.75], [-13.17, 4.06, 34.75], [-11.65, 0.45, 34.66], [-11.65, 3.02, 33.76], [-13.17, 1.56, 33.76], [-11.65, 1.22, 32.79], [-13.17, 4.83, 32.78], [-13.17, 2.28, 31.84], [-11.65, 3.76, 31.83], [-13.17, 4.09, 30.85], [-11.65, 0.48, 30.84], [-11.62, 3.02, 29.88], [-13.17, 1.53, 29.89], [-11.64, 1.21, 28.9], [-13.17, 4.8, 28.9], [-13.15, 2.27, 28.02], [-11.65, 3.77, 27.89], [-13.23, 4.19, 26.91], [-11.67, 0.47, 26.96], [-11.94, 3.01, 26.02], [-13.18, 1.39, 26.21]], "largest_force_eV_per_A": 0.07}, "notes_on_the_results": {"warnings": ["ZrO₂'s bare levels, and so the dipole, are those of its partly filled plane, and may be far from a real surface's. So may the line-up, where the crystals hardly bond."]}, "run_times": ["structure search with the learned potential PET-MAD and D3 (246 atoms): 479 s on 16 vCPUs (Intel Xeon).", "r²SCAN+rVV10 potentials and edges of a bulk crystal in our DFT code (12 atoms): 8 s on 16 vCPUs (Intel Xeon).", "HSE06 band edges of a bulk crystal in our DFT code (12 atoms): 8 s on 16 vCPUs (AMD EPYC).", "r²SCAN+rVV10 relaxation of a slab in our DFT code, 5 runs (120 to 246 atoms): 95 to 1,954 s each on 16 vCPUs (AMD EPYC).", "r²SCAN+rVV10 single point of a slab in our DFT code, 5 runs (120 to 246 atoms): 163 to 647 s each on 16 vCPUs (Intel Xeon)."]}